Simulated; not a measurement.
{"series": "Selective deposition: Ru(EtCp)₂ [bis(ethylcyclopentadienyl)ruthenium] on a layer of PhSH [benzenethiol] on each surface", "what_changes": "the surface", "about": "These values are gathered from the members' own records, and the series may have further members that aren't given here. A pair of members is compared in the methods that have both. The methods disagree on it if two put it in opposite orders, each by more than any stated margin, and it's otherwise too close to tell if one is within that margin. Signs are counted likewise. A percentage is null where the mean size is within the margin. Agreement between methods doesn't show that they're right.", "quantities": [{"quantity": "the whole precursor's adsorption energy on the full layer, in eV", "methods_and_checks": ["Plane-wave PAW DFT on slabs in the DFT code. Learned potentials proposed the structures, r²SCAN+rVV10 converged them, and any other method is a single point on those. Energies have no zero-point terms. Each member has the fastest of its searched reactions, by transition-state theory at 250 °C and 10 Pa, so the sort can change along the series. A product can fall back until its by-product leaves, or until a further step uses it up, which is assumed to take a second. An H atom that splits off an arriving molecule on a metal is assumed not to return. The layer is one packing in a small periodic cell, on an ideal slab, and a missing molecule repeats in every cell. A real layer has a range of gaps, and boundaries and dirt, and can spread aside to make room. A co-reactant can also change it, as by hydrolysing a silane's remaining ligands. So these numbers don't say whether a real film grows. No barrier in a layer has been checked against a measurement. Forty cases on layers were searched again, from another seed and with twice the effort. In r²SCAN+rVV10, 76 bound states moved by 0.06 eV on average (5% of the binding), and three were lower by 0.2 to 0.9 eV. 126 reactions' tops moved by 0.15 eV (13% of their mean distance from the gas's level): 12 were lower by 0.2 to 1.3 eV, and 14 higher by 0.2 to 1.0. So the fastest rate at 250 °C moved over a hundredfold on 17 of 75 faces. Both searches share their potentials and their rules for sites, and can miss the same path. These are calculated steps on ideal slabs, and no forecast of whether or where a film grows, even where the methods agree. A rule that we built on such steps called 22 of 50 published cases of selective deposition rightly (44%), where always saying “no selectivity” gets 25."], "members": [{"member": "bare Ru(0001)", "r²SCAN+rVV10": -0.81, "rev-vdW-DF2": -0.69, "optB88-vdW": -0.92}]}, {"quantity": "the energy of the fastest reaction's top on the full layer, from the reactants, in eV"}, {"quantity": "the whole precursor's adsorption energy on the layer with one molecule missing, in eV", "methods_and_checks": ["Plane-wave PAW DFT on slabs in the DFT code. Learned potentials proposed the structures, r²SCAN+rVV10 converged them, and any other method is a single point on those. Energies have no zero-point terms. Each member has the fastest of its searched reactions, by transition-state theory at 250 °C and 10 Pa, so the sort can change along the series. A product can fall back until its by-product leaves, or until a further step uses it up, which is assumed to take a second. An H atom that splits off an arriving molecule on a metal is assumed not to return. The layer is one packing in a small periodic cell, on an ideal slab, and a missing molecule repeats in every cell. A real layer has a range of gaps, and boundaries and dirt, and can spread aside to make room. A co-reactant can also change it, as by hydrolysing a silane's remaining ligands. So these numbers don't say whether a real film grows. No barrier in a layer has been checked against a measurement. Forty cases on layers were searched again, from another seed and with twice the effort. In r²SCAN+rVV10, 76 bound states moved by 0.06 eV on average (5% of the binding), and three were lower by 0.2 to 0.9 eV. 126 reactions' tops moved by 0.15 eV (13% of their mean distance from the gas's level): 12 were lower by 0.2 to 1.3 eV, and 14 higher by 0.2 to 1.0. So the fastest rate at 250 °C moved over a hundredfold on 17 of 75 faces. Both searches share their potentials and their rules for sites, and can miss the same path. These are calculated steps on ideal slabs, and no forecast of whether or where a film grows, even where the methods agree. A rule that we built on such steps called 22 of 50 published cases of selective deposition rightly (44%), where always saying “no selectivity” gets 25."], "members": [{"member": "bare Ru(0001)", "r²SCAN+rVV10": -2.21, "rev-vdW-DF2": -1.81, "optB88-vdW": -1.84}]}, {"quantity": "the energy of the fastest reaction's top on the layer with one molecule missing, from the reactants, in eV"}]}